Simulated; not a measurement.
{"material": "P6/mmm MgB₂(10-10) on I-42d AgInS₂(101)", "family": "metals on semiconductors and insulators", "design": {"substrate": "AgInS2", "film": "MgB2", "fit": 1}, "method": "One abrupt interface between two stoichiometric slabs in vacuum, at 0 K, with the film strained to the substrate. Indices are on the axes of each space group's standard setting. Each crystal was relaxed beforehand in r²SCAN+rVV10 in VASP. The learned potential PET-MAD ranked its faces and endings, and with D3 chose the arrangement, and but for magnetic metals and some other magnets set the film's thinning and inner displacements and each slab's far face, which DFT holds as they are. r²SCAN+rVV10 in our DFT code (PAW, 480 eV, dipole correction) relaxed up to 6 Å on each side of the interface, and the same atoms of each slab alone, for up to three pairs of endings. The values are those of the pair with the highest work of separation less the cost of its two cuts, which is the potential's less what the bare slabs gain in DFT. Band edges are those of the unstrained bulk crystals in HSE06, plus any spin–orbit shift from r²SCAN in VASP, lined up by the atoms' potentials in each slab's middle, and followed to the interface along any field there.", "check_against_measurements": {"summary": "The barriers were compared with published measurements on 249 pairs, whatever face was measured and with a pair's two barriers related by its measured gap, and were 0.45 eV off for electrons and 0.53 for holes (root mean square), with the largest misses on wide gaps. Their differences between two substrates under one metal beat predicting none, though for electrons only narrowly without the gaps of over 5 eV, but those between two metals on one substrate didn't: they were 0.44 eV off against 0.38, though 70% of those measured at 0.2 eV or more had the right sign. The works were compared with those of 62 pairs, mostly from liquid drops on ceramics or glass and then raised by 28% (the median by which the solid metals' calculated surface energies exceed their liquids' measured surface tensions), and were 0.76 J/m² too high on average, most of all on nitrides, SiC and diamond, and their differences were worse than predicting none (1.04 against 0.54 J/m²). The dipole is unchecked. Where two metals' barriers were calculated to differ by 0.65 eV or more, the measured difference was typically a third of that, so a ranking of metals is the calculation's, and may not hold in real contacts. The 25 electron barriers that were calculated at 0.6 eV or less, with 1.5 eV or more for holes, were 0.5 eV too low on average. About a fifth of the library was added after this comparison: most of its magnets, ordered alloys and semimetals, every crystal of over 24 atoms, and those with Pr, Nd or a noble gas. Eleven electron barriers with those metals, seven of them Cr's, were then 0.77 eV off, or 0.43 without Cr on BN, which was 2.2 eV too low. Three more were stopped unfinished.", "properties": {"electron barrier": {"bar": "missed, with an error in a change of substrate of 0.63 eV, against a bar of 0.40 and 1.31 for predicting no change", "least_change_taken_as_resolved": "0.65 eV"}, "hole barrier": {"bar": "missed, with an error in a change of substrate of 0.80 eV, against a bar of 0.40 and 1.71 for predicting no change", "least_change_taken_as_resolved": "0.8 eV"}}, "failed": {"a barrier's change between two metals on one substrate": "an error of 0.44 eV, against a bar of 0.40 and 0.38 for predicting no change", "work of separation": "an error in a change of 1.04 J/m², against a bar of 0.45 and 0.54 for predicting no change"}}, "known_limit": "Against measurements of liquid metals on crystals with a gap, this method's works of separation did worse than predicting no change. They are those of ideal, clean faces, and can be many times the measured ones, above all on diamond, SiC and nitrides. Our DFT code often warns that a k-mesh, which is shifted off Γ, lacks the crystal's symmetry. For 107 bulk crystals with that warning, the HSE06 gaps were within 0.1 eV of VASP's. Its effect on the slabs is untested.", "warnings": ["Nothing tests how far the two crystals would react in time, or whether this interface could be grown. Other faces, endings or oxygen contents can give very different values."], "caution": "Some of these results are doubtful; see the notes after them.", "substrate": {"formula": "AgInS2", "space_group": "I-42d", "lattice_lengths_A": [5.877, 5.877, 11.228], "face": "(101)", "cells_in_the_ending": 1, "outer_planes_before_relaxing": "Ag, S at 0.7 Å, Ag at 1.3 Å, S at 2.0 Å", "on_the_relaxed_bare_face": "each element's outermost atom lies at a depth of 0.0 Å for S, 0.6 Å for Ag and 2.1 Å for In", "hse06_gap_eV": 1.45, "r2scan_rvv10_gap_without_spin_orbit_coupling_eV": 0.78, "spin_orbit_coupling_included": true, "bare_ionisation_energy_eV": 6.26, "bare_electron_affinity_eV": 4.8}, "film": {"formula": "MgB2", "space_group": "P6/mmm", "lattice_lengths_A": [3.068, 3.068, 3.491], "face": "(10-10)", "cells_in_the_ending": 1, "outer_planes_before_relaxing": "Mg, B at 0.9 Å, B at 1.8 Å, Mg at 2.7 Å", "on_the_relaxed_bare_face": "each element's outermost atom lies at a depth of 0.0 Å for Mg and 1.0 Å for B", "note": "The lattice lengths are the unstrained crystal's, and the bare levels the strained film's.", "bare_work_function_eV": 3.82}, "fit": "7 cells of MgB₂(10-10) on 2 of AgInS₂(101), with [2-42-3] along [11-1], in 74.5 Å² and 185 atoms; the film is strained by +1.9% and −2.5% in the plane and +0.0% along its normal", "values": {"electron_barrier_eV": -0.17, "hole_barrier_eV": 1.62, "work_of_separation_J_per_m2": 1.47, "shortest_distance_across_A": 2.28, "interface_dipole_eV": -0.82}, "standard_errors": {"work_of_separation_J_per_m2": 0.02, "electron_barrier_eV": 0.44, "hole_barrier_eV": 0.44, "interface_dipole_eV": 0.21, "shortest_distance_across_A": 0.22}, "definitions": {"electron_barrier_eV": "The substrate's conduction edge less the Fermi level.", "hole_barrier_eV": "The Fermi level less the substrate's valence edge.", "work_of_separation_J_per_m2": "The energy to part the interface into two relaxed slabs, with the film still strained.", "shortest_distance_across_A": "The shortest distance between an atom of the substrate and one of the film.", "interface_dipole_eV": "How far joining raises the film's levels against the substrate's, from where a common vacuum level puts them.", "standard_errors": "Rough allowances for tied endings, a field in a slab, charge in r²SCAN's bands or a semimetal's gap on the k-mesh. They aren't statistical, and leave out the method's own error."}, "search": ["the learned potential PET-MAD, with D3's dispersion, relaxed 32 placings of 4 pairs of endings, and has a work of separation of 1.49 J/m² for this one", "AgInS₂ ends, before relaxing and in one cell of its face, in Ag, S at 0.7 Å, Ag at 1.3 Å, S at 2.0 Å", "MgB₂ ends, before relaxing and in one cell of its face, in Mg, B at 0.9 Å, B at 1.8 Å, Mg at 2.7 Å"], "other_endings": ["in the same DFT with AgInS₂ ending in S, In at 0.6 Å, S at 1.2 Å, In at 1.9 Å and MgB₂ ending in B, B at 0.9 Å, Mg at 1.8 Å, B at 2.7 Å, which ranks 0.03 J/m² behind: electron barrier 0.63 eV, hole barrier 0.83 eV, dipole −0.92 eV and work of separation 1.43 J/m², with a bare ionisation energy of 6.42 eV for AgInS₂, a bare work function of 4.68 eV for MgB₂ and B–S nearest across (its joined cell's furthest atom, of S, moved 1.56 Å; less sure, for a rearranged joined cell)", "in the same DFT with MgB₂ ending in B, B at 0.9 Å, Mg at 1.8 Å, B at 2.7 Å, which ranks 0.20 J/m² behind: electron barrier 0.13 eV, hole barrier 1.33 eV, dipole −0.25 eV and work of separation 1.26 J/m², with a bare work function of 4.68 eV for MgB₂ and B–S nearest across (its joined cell's furthest atom, of Ag, moved 0.90 Å; less sure, for charge in r²SCAN's own bands)", "another pair of endings ties with the first, in this ranking or in the potential's alone, so its values could have come first"], "bonding": "shortest distance across 2.28 Å (B–Ag, the film's atom first); contacts within 1.17 times their covalent radii and 0.7 Å of both atoms' shortest: B–Ag 5.4 per nm² at 2.28–2.47 Å, Mg–S 6.7 per nm² at 2.57–2.73 Å, Mg–Ag 21.5 per nm² at 2.71–2.98 Å", "structure": {"cell_A": [[-2.938, 6.336, 0.0], [-8.815, -6.336, 0.0], [0.0, 0.0, 51.2]], "symbols": "S In S In S Ag S Ag S In S In S Ag S Ag S In S In S Ag S Ag S In S In S Ag S Ag S In S In S Ag S Ag S In S In S Ag S Ag S In S In S Ag S Ag S In S In S Ag S Ag S In S In S Ag S Ag S In S In S Ag S Ag B B Mg B B Mg B B Mg B B Mg B B Mg B B Mg B B Mg B B Mg B B Mg B B Mg B B Mg B B Mg B B Mg B B Mg B B Mg B B Mg B B Mg B B Mg B B Mg B B Mg B B Mg B B Mg B B Mg B B Mg B B Mg B B Mg B B Mg B B Mg B B Mg B B Mg B B Mg B B Mg B B Mg B B Mg B B Mg", "substrate_atoms": 80, "positions_from_the_learned_potential_A": [[-7.47, -1.5, 6.5], [-2.56, 0.31, 7.7], [-1.46, 2.44, 7.41], [-2.93, 4.23, 8.22], [-10.44, -0.1, 9.01], [-9.02, -4.38, 9.52], [-7.25, -2.66, 10.23], [-8.8, -0.75, 10.85], [-1.47, 1.24, 11.61], [-2.94, 3.13, 12.2], [-10.34, -1.28, 12.85], [-8.82, -5.69, 13.5], [-4.41, 2.54, 14.1], [-8.82, -1.84, 14.81], [-1.41, 0.09, 15.46], [-2.94, 2.01, 16.11], [-10.28, -2.37, 16.81], [-2.94, 5.86, 17.41], [-4.47, 1.45, 18.06], [-8.82, -2.96, 18.71], [-7.35, -1.07, 19.31], [-2.94, 0.89, 20.01], [-1.41, 2.81, 20.66], [-2.94, 4.74, 21.31], [-4.41, 0.35, 22.02], [-8.82, -4.09, 22.62], [-7.41, -2.16, 23.27], [-8.82, -0.24, 23.92], [-1.47, 1.66, 24.52], [-2.94, 3.61, 25.22], [-10.22, -0.8, 25.87], [-0.42, 0.78, 26.69], [-4.47, 2.87, 27.16], [-8.68, -1.48, 27.64], [-1.58, 0.34, 28.93], [-3.16, 2.28, 29.17], [-10.42, -2.06, 29.35], [-6.93, 0.06, 31.17], [-4.57, 2.83, 31.29], [-9.01, -2.42, 31.29], [-4.53, 4.84, 6.5], [-8.44, 0.31, 7.7], [-7.34, 2.44, 7.41], [-5.87, -2.1, 8.22], [-4.57, -0.1, 9.01], [-6.08, 1.95, 9.52], [-4.31, 3.68, 10.23], [-2.92, -0.75, 10.85], [-7.35, 1.24, 11.61], [-5.88, -3.2, 12.2], [-4.47, -1.28, 12.85], [-5.88, 0.65, 13.5], [-7.35, -3.79, 14.1], [-2.94, -1.84, 14.81], [-7.29, 0.09, 15.46], [-8.82, 2.01, 16.11], [-4.41, -2.37, 16.81], [-5.88, -0.48, 17.41], [-7.41, -4.89, 18.06], [-5.88, 3.37, 18.71], [-4.41, 5.27, 19.31], [-8.82, 0.89, 20.01], [-7.29, 2.81, 20.66], [-5.88, -1.6, 21.31], [-10.28, 0.35, 22.02], [-5.88, 2.25, 22.62], [-4.47, 4.17, 23.27], [-2.94, -0.24, 23.92], [-7.35, 1.66, 24.52], [-5.88, -2.73, 25.22], [-4.35, -0.8, 25.87], [-6.08, 0.93, 26.57], [-7.52, -3.57, 27.08], [-2.82, -1.45, 27.71], [-7.4, 0.39, 28.69], [-5.97, -4.0, 28.94], [-4.88, -1.81, 29.04], [-2.69, 5.68, 31.16], [-6.54, -4.33, 31.51], [-4.35, -1.54, 31.32], [-0.97, 0.22, 44.7], [-2.23, 1.13, 44.22], [-8.74, -4.76, 43.17], [-2.23, 1.13, 42.34], [-3.49, 2.03, 41.48], [-1.18, 2.48, 40.58], [-0.97, 0.22, 39.73], [-2.23, 1.13, 38.84], [-8.74, -4.76, 37.96], [-2.23, 1.13, 37.09], [-3.5, 2.04, 36.24], [-1.19, 2.48, 35.38], [-0.99, 0.22, 34.46], [-2.24, 1.13, 33.7], [-2.49, 3.31, 32.73], [-6.0, 3.84, 44.7], [-4.33, -1.59, 44.22], [-2.02, -1.14, 43.17], [-4.33, -1.59, 42.34], [-5.59, -0.68, 41.48], [-3.28, -0.23, 40.58], [-6.01, 3.84, 39.73], [-4.33, -1.59, 38.84], [-2.02, -1.14, 37.96], [-4.33, -1.59, 37.07], [-5.59, -0.69, 36.18], [-3.28, -0.23, 35.37], [-5.99, 3.85, 34.41], [-4.31, -1.58, 33.58], [-4.46, 0.74, 32.72], [-8.1, 1.13, 44.7], [-6.43, -4.3, 44.22], [-7.06, 2.48, 43.17], [-6.43, -4.31, 42.34], [-7.69, -3.4, 41.48], [-5.38, -2.95, 40.58], [-8.11, 1.13, 39.73], [-6.43, -4.3, 38.84], [-7.06, 2.48, 37.96], [-6.43, -4.3, 37.08], [-7.68, -3.41, 36.21], [-5.35, -2.92, 35.37], [-8.1, 1.13, 34.4], [-6.44, -4.31, 33.76], [-6.67, -2.07, 32.78], [-10.2, -1.59, 44.7], [-2.65, 5.65, 44.22], [-9.16, -0.23, 43.17], [-2.65, 5.65, 42.34], [-0.97, 0.22, 41.48], [-10.42, 0.67, 40.58], [-10.21, -1.59, 39.73], [-2.65, 5.65, 38.84], [-9.16, -0.23, 37.96], [-2.65, 5.66, 37.09], [-0.97, 0.22, 36.23], [-10.45, 0.64, 35.38], [-10.22, -1.6, 34.41], [-2.68, 5.65, 33.6], [-8.85, -4.78, 32.74], [-3.49, 2.03, 44.7], [-4.75, 2.94, 44.22], [-2.44, 3.39, 43.17], [-4.75, 2.94, 42.34], [-6.01, 3.84, 41.48], [-3.7, 4.29, 40.58], [-3.49, 2.03, 39.73], [-4.75, 2.94, 38.84], [-2.44, 3.39, 37.96], [-4.75, 2.94, 37.09], [-5.99, 3.84, 36.21], [-3.67, 4.33, 35.39], [-3.48, 2.03, 34.46], [-4.74, 2.94, 33.83], [-2.01, -1.07, 32.72], [-5.58, -0.68, 44.7], [-6.85, 0.22, 44.22], [-4.54, 0.67, 43.17], [-6.85, 0.22, 42.34], [-8.11, 1.13, 41.48], [-5.8, 1.58, 40.58], [-5.59, -0.68, 39.73], [-6.85, 0.22, 38.84], [-4.54, 0.67, 37.96], [-6.85, 0.21, 37.07], [-8.11, 1.13, 36.2], [-5.83, 1.55, 35.39], [-5.58, -0.67, 34.41], [-6.82, 0.24, 33.57], [-7.02, 2.46, 32.71], [-7.68, -3.4, 44.7], [-8.94, -2.49, 44.22], [-6.64, -2.04, 43.17], [-8.95, -2.49, 42.34], [-10.21, -1.59, 41.48], [-7.9, -1.14, 40.58], [-7.69, -3.4, 39.73], [-8.95, -2.49, 38.84], [-6.64, -2.04, 37.96], [-8.94, -2.49, 37.07], [-10.2, -1.59, 36.2], [-7.9, -1.14, 35.36], [-7.71, -3.41, 34.43], [-8.96, -2.52, 33.61], [-9.19, -0.21, 32.78]], "relaxed_positions_A": [[-7.47, -1.5, 6.5], [-2.56, 0.31, 7.7], [-1.46, 2.44, 7.41], [-2.93, 4.23, 8.22], [-10.44, -0.1, 9.01], [-9.02, -4.38, 9.52], [-7.25, -2.66, 10.23], [-8.8, -0.75, 10.85], [-1.47, 1.24, 11.61], [-2.94, 3.13, 12.2], [-10.34, -1.28, 12.85], [-8.82, -5.69, 13.5], [-4.41, 2.54, 14.1], [-8.82, -1.84, 14.81], [-1.41, 0.09, 15.46], [-2.94, 2.01, 16.11], [-10.28, -2.37, 16.81], [-2.94, 5.86, 17.41], [-4.47, 1.45, 18.06], [-8.82, -2.96, 18.71], [-7.35, -1.07, 19.31], [-2.94, 0.89, 20.01], [-1.41, 2.81, 20.66], [-2.94, 4.74, 21.31], [-4.41, 0.35, 22.02], [-8.82, -4.09, 22.62], [-7.41, -2.16, 23.27], [-8.82, -0.24, 23.92], [-1.47, 1.66, 24.52], [-2.94, 3.61, 25.22], [-10.22, -0.8, 25.87], [-0.37, 0.83, 26.69], [-4.46, 2.91, 27.11], [-8.7, -1.49, 27.66], [-1.58, 0.35, 28.86], [-3.15, 2.28, 29.12], [-10.41, -2.08, 29.35], [-6.91, 0.06, 31.2], [-4.55, 2.75, 31.15], [-9.01, -2.46, 31.34], [-4.53, 4.84, 6.5], [-8.44, 0.31, 7.7], [-7.34, 2.44, 7.41], [-5.87, -2.1, 8.22], [-4.57, -0.1, 9.01], [-6.08, 1.95, 9.52], [-4.31, 3.68, 10.23], [-2.92, -0.75, 10.85], [-7.35, 1.24, 11.61], [-5.88, -3.2, 12.2], [-4.47, -1.28, 12.85], [-5.88, 0.65, 13.5], [-7.35, -3.79, 14.1], [-2.94, -1.84, 14.81], [-7.29, 0.09, 15.46], [-8.82, 2.01, 16.11], [-4.41, -2.37, 16.81], [-5.88, -0.48, 17.41], [-7.41, -4.89, 18.06], [-5.88, 3.37, 18.71], [-4.41, 5.27, 19.31], [-8.82, 0.89, 20.01], [-7.29, 2.81, 20.66], [-5.88, -1.6, 21.31], [-10.28, 0.35, 22.02], [-5.88, 2.25, 22.62], [-4.47, 4.17, 23.27], [-2.94, -0.24, 23.92], [-7.35, 1.66, 24.52], [-5.88, -2.73, 25.22], [-4.35, -0.8, 25.87], [-6.04, 0.96, 26.57], [-7.49, -3.55, 27.04], [-2.85, -1.46, 27.74], [-7.38, 0.38, 28.64], [-5.97, -4.03, 28.92], [-4.89, -1.82, 29.07], [-2.7, 5.64, 31.2], [-6.6, -4.36, 31.34], [-4.35, -1.57, 31.37], [-0.98, 0.21, 44.81], [-2.24, 1.11, 44.33], [-8.75, -4.77, 43.29], [-2.24, 1.11, 42.46], [-3.5, 2.02, 41.6], [-1.2, 2.47, 40.7], [-0.99, 0.21, 39.84], [-2.24, 1.11, 38.96], [-8.75, -4.77, 38.07], [-2.25, 1.11, 37.18], [-3.52, 2.03, 36.35], [-1.2, 2.48, 35.45], [-1.0, 0.21, 34.54], [-2.25, 1.12, 33.76], [-2.53, 3.28, 32.76], [-6.02, 3.83, 44.81], [-4.34, -1.6, 44.33], [-2.03, -1.15, 43.29], [-4.34, -1.6, 42.46], [-5.6, -0.7, 41.6], [-3.3, -0.24, 40.7], [-6.02, 3.83, 39.84], [-4.34, -1.6, 38.96], [-2.04, -1.15, 38.07], [-4.34, -1.59, 37.17], [-5.61, -0.7, 36.28], [-3.3, -0.25, 35.44], [-6.02, 3.84, 34.47], [-4.34, -1.6, 33.64], [-4.47, 0.75, 32.76], [-8.12, 1.11, 44.81], [-6.44, -4.32, 44.33], [-7.07, 2.47, 43.29], [-6.44, -4.32, 42.46], [-7.7, -3.41, 41.6], [-5.39, -2.96, 40.7], [-8.12, 1.11, 39.84], [-6.44, -4.32, 38.96], [-7.07, 2.47, 38.07], [-6.44, -4.32, 37.17], [-7.69, -3.42, 36.32], [-5.36, -2.92, 35.46], [-8.11, 1.11, 34.46], [-6.46, -4.33, 33.94], [-6.66, -2.11, 32.83], [-10.22, -1.6, 44.81], [-2.66, 5.64, 44.33], [-9.17, -0.24, 43.29], [-2.66, 5.64, 42.46], [-0.98, 0.21, 41.6], [-10.43, 0.66, 40.7], [-10.22, -1.6, 39.84], [-2.66, 5.64, 38.96], [-9.17, -0.24, 38.07], [-2.66, 5.64, 37.2], [-0.99, 0.21, 36.32], [-10.48, 0.61, 35.47], [-10.22, -1.61, 34.48], [-2.69, 5.64, 33.68], [-8.87, -4.81, 32.79], [-3.5, 2.02, 44.81], [-4.76, 2.92, 44.33], [-2.45, 3.38, 43.29], [-4.76, 2.92, 42.46], [-6.02, 3.83, 41.6], [-3.72, 4.28, 40.7], [-3.5, 2.02, 39.84], [-4.76, 2.92, 38.96], [-2.45, 3.38, 38.07], [-4.76, 2.93, 37.19], [-6.0, 3.82, 36.32], [-3.67, 4.33, 35.48], [-3.5, 2.02, 34.52], [-4.75, 2.94, 33.96], [-2.01, -1.06, 32.78], [-5.6, -0.7, 44.81], [-6.86, 0.21, 44.33], [-4.55, 0.66, 43.29], [-6.86, 0.21, 42.46], [-8.12, 1.11, 41.6], [-5.81, 1.57, 40.7], [-5.6, -0.7, 39.84], [-6.86, 0.21, 38.96], [-4.55, 0.66, 38.07], [-6.87, 0.2, 37.17], [-8.14, 1.12, 36.31], [-5.84, 1.53, 35.47], [-5.59, -0.69, 34.48], [-6.83, 0.23, 33.65], [-7.05, 2.44, 32.76], [-7.7, -3.41, 44.81], [-8.96, -2.51, 44.33], [-6.65, -2.05, 43.29], [-8.96, -2.51, 42.46], [-10.22, -1.6, 41.6], [-7.91, -1.15, 40.7], [-7.7, -3.41, 39.84], [-8.96, -2.51, 38.96], [-6.65, -2.05, 38.07], [-8.96, -2.5, 37.17], [-10.21, -1.6, 36.29], [-7.91, -1.15, 35.42], [-7.72, -3.42, 34.49], [-8.98, -2.53, 33.67], [-9.21, -0.2, 32.82]], "largest_force_eV_per_A": 0.05}, "notes_on_the_results": {"warnings": ["The Fermi level has reached r²SCAN's own conduction band, whose carriers hold it back, so the barriers are less sure. The edges are read just behind the relaxed atoms.", "A negative barrier's size isn't reliable, since the edges were corrected after the charge had settled, and the k-mesh misses the band's extremum. It means that there is little or no barrier, and that the other is about the gap.", "The joined cell has rearranged, moving an atom of Ag in AgInS₂ by 1.7 Å, and another search could end elsewhere.", "The crystals have begun to react or mix, and the values include that. These atoms have lost at least half of their shortest bonds to their own crystal, and are bonded to the other: 1 S of AgInS₂ (from Ag to Mg) and 1 Ag of AgInS₂ (from S to B)."]}, "run_times": ["structure search with the learned potential PET-MAD and D3 (185 atoms): 373 s on 16 vCPUs (AMD EPYC).", "r²SCAN+rVV10 potentials and edges of a bulk crystal in our DFT code (8 atoms): 7 s on 16 vCPUs (AMD EPYC).", "HSE06 band edges of a bulk crystal in our DFT code (8 atoms): 20 s on 16 vCPUs (AMD EPYC).", "r²SCAN+rVV10 relaxation of a slab in our DFT code, 7 runs (80 to 185 atoms): 33 to 814 s each on 16 vCPUs (AMD EPYC, Intel Xeon).", "r²SCAN+rVV10 single point of a slab in our DFT code, 3 runs (185 atoms): 246 to 452 s each on 60 vCPUs (AMD EPYC, Intel Xeon).", "r²SCAN+rVV10 single point of a slab in our DFT code, 4 runs (80 to 105 atoms): 88 to 203 s each on 16 vCPUs (AMD EPYC, Intel Xeon)."]}